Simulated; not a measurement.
{"series": "On bare bixbyite In₂O₃(111), MCl₄ converts the oxide: one In atom leaves with Cl ligands, and the rest of the reagent stays", "what_changes": "the central atom M", "about": "These values are gathered from the members' own records, and the series may have further members that aren't given here. A pair of members is compared in the methods that have both. The methods disagree on it if two put it in opposite orders, each by more than any stated margin, and it's otherwise too close to tell if one is within that margin. Signs are counted likewise. A percentage is null where the mean size is within the margin. Agreement between methods doesn't show that they're right.", "quantities": [{"quantity": "the energy of the conversion, in eV", "methods_and_checks": ["A model of a step in thermal atomic layer etching. Materials and reagents are varied systematically, so this pair needn't be a known or workable etch. Each value is the energy of its equation's right side less the left, so a large positive one is a very unfavourable step. What isn't in square brackets is a gas. Each gas is the one written molecule, though some would condense or form dimers, as those of Al and Ga do strongly. A conversion counts from the free reagent and the bare surface, so it includes the binding of all that stays. The merely adsorbed reagent may lie far lower, so a negative value doesn't show that the oxide is etched. Plane-wave PAW DFT, with no zero-point terms. Learned potentials proposed the structures, r²SCAN+rVV10 converged them, and any other method is a single point on those. RPBE has no dispersion term, so can put a state that dispersion binds, as it does a large adsorbed molecule, far too high. This sort of step hasn't been checked against measurements on surfaces. With two or more ligands on the atom, one search alone can miss a far lower form. "], "members": [{"member": "Ge", "note": "[surface] + GeCl₄ → [converted surface, 1 Cl] + InCl₃.", "r²SCAN+rVV10": -0.83, "HSE06-D3(BJ)": -0.87, "rev-vdW-DF2": -0.82, "RPBE": -0.74, "ωB97M-V": -0.97}, {"member": "Hf", "note": "[surface] + HfCl₄ → [converted surface, 1 Cl] + InCl₃.", "r²SCAN+rVV10": -2.11, "HSE06-D3(BJ)": -2.31, "rev-vdW-DF2": -1.97, "RPBE": -1.69, "ωB97M-V": -2.41}, {"member": "Si", "note": "[surface] + SiCl₄ → [converted surface, 1 Cl] + InCl₃.", "r²SCAN+rVV10": -1.85, "HSE06-D3(BJ)": -1.97, "rev-vdW-DF2": -1.85, "RPBE": -1.76, "ωB97M-V": -2.1}, {"member": "Sn", "note": "[surface] + SnCl₄ → [converted surface, 1 Cl] + InCl₃.", "r²SCAN+rVV10": -1.06, "HSE06-D3(BJ)": -1.1, "rev-vdW-DF2": -0.93, "RPBE": -0.71, "ωB97M-V": -1.13}, {"member": "Ti", "note": "[surface] + TiCl₄ → [converted surface, 1 Cl] + InCl₃.", "r²SCAN+rVV10": -1.81, "HSE06-D3(BJ)": -2.07, "rev-vdW-DF2": -1.74, "RPBE": -1.64, "ωB97M-V": -2.12}, {"member": "Zr", "note": "[surface] + ZrCl₄ → [converted surface, 1 Cl] + InCl₃.", "r²SCAN+rVV10": -2.03, "HSE06-D3(BJ)": -2.31, "rev-vdW-DF2": -1.92, "RPBE": -1.64, "ωB97M-V": -2.39}], "agreement": {"margin": 0.03, "all methods but RPBE": {"on_each_member's_sign": {"agree": 6, "disagree": 0}, "on_each_pair's_order": {"agree": 13, "disagree": 1, "too_close_to_tell": 1}}, "all methods": {"on_each_member's_sign": {"agree": 6, "disagree": 0}, "on_each_pair's_order": {"agree": 9, "disagree": 3, "too_close_to_tell": 3}}, "HSE06-D3(BJ) against r²SCAN+rVV10": {"on_each_member's_sign": {"agree": 6, "disagree": 0}, "on_each_pair's_order": {"agree": 13, "disagree": 1, "too_close_to_tell": 1}, "mean_difference": -0.157, "mean_absolute_difference_as_percent_of_the_mean_size": 9.7, "mean_absolute_difference_in_changes_between_members_as_percent_of_their_mean_size": 20.7}, "rev-vdW-DF2 against r²SCAN+rVV10": {"on_each_member's_sign": {"agree": 6, "disagree": 0}, "on_each_pair's_order": {"agree": 15, "disagree": 0}, "mean_difference": 0.0767, "mean_absolute_difference_as_percent_of_the_mean_size": 4.7, "mean_absolute_difference_in_changes_between_members_as_percent_of_their_mean_size": 11.8}, "ωB97M-V against r²SCAN+rVV10": {"on_each_member's_sign": {"agree": 6, "disagree": 0}, "on_each_pair's_order": {"agree": 13, "disagree": 0, "too_close_to_tell": 2}, "mean_difference": -0.238, "mean_absolute_difference_as_percent_of_the_mean_size": 14.8, "mean_absolute_difference_in_changes_between_members_as_percent_of_their_mean_size": 21.5}, "RPBE against r²SCAN+rVV10": {"on_each_member's_sign": {"agree": 6, "disagree": 0}, "on_each_pair's_order": {"agree": 11, "disagree": 2, "too_close_to_tell": 2}, "mean_difference": 0.252, "mean_absolute_difference_as_percent_of_the_mean_size": 15.6, "mean_absolute_difference_in_changes_between_members_as_percent_of_their_mean_size": 29.2}}}]}